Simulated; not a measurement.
{"formula": "Lu11Y5O24", "space_group": "C2", "property": "Bader charges", "method": {"name": "r²SCAN, with Bader's analysis of the density", "program": "our DFT code", "known_error": "In our tests on over 100 crystals, our DFT code's and VASP's mean charges of an element differed by 0.01 e in the median, and by about 0.3 e at most, in perchlorates, where our DFT code's match a calculation with all the electrons."}, "notes": ["A Bader charge is not an oxidation state: in a salt it's usually smaller, and in an alloy it also counts how the atoms share the space.", "Our own script averages the atoms' charges, and gives any maximum of the density on a bond between two like atoms of a non-metal or metalloid to those atoms.", "The remaining notes are on the crystal's structure and ground state.", "The gap in r²SCAN is typically 20 to 30% too narrow, by our tests."], "structure": {"cell": {"a": 14.745, "b": 10.435, "c": 10.433, "beta": 134.96}, "sites": [["Lu", "2a", 0, 0, 0], ["Lu", "2a", 0, 0.5003, 0], ["Lu", "2b", 0, 0.4363, 0.5], ["Lu", "4c", 0.0318, 0.219, 0.7824], ["Lu", "4c", 0.0324, 0.7177, 0.2821], ["Lu", "4c", 0.2493, 0.4687, 0.0307], ["Lu", "4c", 0.2495, 0.4681, 0.5318], ["Y", "2b", 0, 0.9371, 0.5], ["Y", "4c", 0.2494, 0.2176, 0.2493], ["Y", "4c", 0.2491, 0.7194, 0.2482], ["O", "4c", 0.1065, 0.3486, 0.0071], ["O", "4c", 0.1066, 0.5877, 0.5071], ["O", "4c", 0.1064, 0.8488, 0.2059], ["O", "4c", 0.1088, 0.0901, 0.7104], ["O", "4c", 0.1187, 0.6183, 0.9756], ["O", "4c", 0.1195, 0.1182, 0.2631], ["O", "4c", 0.1196, 0.3175, 0.4768], ["O", "4c", 0.1208, 0.8172, 0.766], ["O", "4c", 0.1502, 0.0747, 0.0201], ["O", "4c", 0.15, 0.3626, 0.7804], ["O", "4c", 0.151, 0.5749, 0.2811], ["O", "4c", 0.1527, 0.8593, 0.5208]], "relaxed_in": "r²SCAN", "starting_structure": "a guess, made by putting other elements into another crystal's structure, and relaxing or resizing it with learned potentials"}, "values": {"mean_charges_e": {"Lu": 2.18, "Y": 2.22, "O": -1.46}, "mean_basin_volumes_Å3": {"Lu": 12.4, "Y": 12.7, "O": 15.4}}, "ground_state": {"method": "r²SCAN", "program": "our DFT code", "energy_above_hull_meV_per_atom": 2, "magnetic_order": "none"}, "run_times": {"this_property": ["Our DFT code, r²SCAN single point with Bader charges (40 atoms, 4×4×4 k-mesh): 47 s on 16 vCPUs (AMD EPYC)."]}}